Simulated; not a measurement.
{"formula": "Cu6WSiS8", "space_group": "P6_3mc", "property": "phonon spectrum", "method": {"name": "harmonic phonons by finite displacements in r²SCAN", "program": "The DFT code for the forces and phonopy 4.13 for the interpolation, with our own scripts for the force constants and sums", "known_error": "In our tests of r²SCAN on insulators without moments, the highest optical frequency at Γ, without any longitudinal shift, was typically 1.3% from the measured one (91 crystals) and the entropy at 298 K 1.2% (62), with nine in ten within about 6 and 4%, but one soft polar mode was 30% too low."}, "notes": ["The force constants are from frozen waves at 4 distinct wavevectors, on a superlattice that is at least 14 Å across.", "The LO–TO splitting is from Born charges and ε∞ found by perturbation theory with r²SCAN.", "The sums over the modes are given whether or not the crystal survives to each temperature, and leave out anharmonicity and thermal expansion.", "An instability between the calculated wavevectors could be missed, as could a weak one to a uniform strain.", "The Debye temperature is that of a Debye spectrum with the same mean frequency, and can lie far from the usual one, which rests on the sound waves.", "The dispersion's lines are in the reciprocal axes of the conventional cell, and run from Γ up to the wave that doubles the primitive cell. A point with * is interpolated, which is least sure for the lowest branches, and can make a real mode imaginary. At ζ = 0 the longitudinal modes have their shift for that direction. Only the lowest and the highest modes are listed, and … stands for the rest.", "The values leave out spin–orbit coupling.", "The remaining notes are on the crystal's structure and ground state.", "r²SCAN puts Cu's and Ag's filled d levels too high, so such a compound's gap is typically 0.6 to 1.1 eV too narrow, and can close."], "values": {"has_imaginary_modes": false, "highest_frequency_cm-1": 512, "optical_frequencies_at_gamma_cm-1": [41, 41, 58, 58, 58, 73, 73, 73, 74, 80, 81, 81, 88, 91, 91, 93, 93, 101, 101, 105, 124, 124, 127, 127, 127, 127, 129, 131, 132, 132, 132, 154, 158, 158, 160, 160, 162, 165, 170, 186, 186, 195, 195, 215, 217, 243, 243, 244, 244, 246, 247, 260, 260, 262, 262, 265, 265, 265, 266, 266, 267, 267, 268, 280, 280, 282, 282, 300, 300, 302, 302, 309, 313, 315, 315, 320, 320, 372, 374, 426, 426, 427, 427, 428, 430, 440, 441, 466, 466, 471, 471, 498, 512], "frequencies_at_zone_boundary_cm-1": {"A": [29, 29, 29, 29, 59, 59, 65, 65, 65, 65, 65, 65, 85, 85, 86, 86, 86, 86, 98, 98, 98, 98, 110, 110, 127, 127, 127, 127, 128, 128, 128, 128, 131, 131, 159, 159, 159, 159, 162, 162, 167, 167, 191, 191, 191, 191, 217, 217, 243, 243, 243, 243, 246, 246, 262, 262, 262, 262, 265, 265, 265, 265, 266, 266, 268, 268, 281, 281, 281, 281, 301, 301, 301, 301, 312, 312, 318, 318, 318, 318, 373, 373, 426, 426, 426, 426, 430, 430, 440, 440, 469, 469, 469, 469, 511, 511], "M": [44, 47, 56, 57, 65, 65, 69, 70, 74, 74, 75, 76, 82, 83, 86, 88, 93, 95, 97, 103, 107, 111, 118, 122, 125, 127, 128, 129, 129, 131, 131, 131, 140, 144, 153, 154, 158, 159, 159, 160, 161, 166, 186, 194, 195, 202, 213, 214, 242, 244, 245, 246, 247, 248, 253, 258, 264, 265, 266, 268, 268, 268, 272, 272, 273, 276, 276, 279, 281, 281, 295, 297, 303, 304, 308, 309, 311, 313, 318, 318, 362, 364, 425, 426, 426, 426, 429, 431, 439, 439, 463, 464, 484, 488, 493, 503], "L": [47, 47, 52, 52, 64, 64, 67, 67, 76, 76, 77, 77, 82, 82, 91, 91, 93, 93, 101, 101, 105, 105, 122, 122, 126, 126, 129, 129, 129, 129, 134, 134, 138, 138, 155, 155, 159, 159, 159, 159, 165, 165, 191, 191, 198, 198, 214, 214, 243, 243, 246, 246, 248, 248, 255, 255, 265, 265, 266, 266, 268, 268, 273, 273, 274, 274, 278, 278, 280, 280, 296, 296, 304, 304, 311, 311, 313, 313, 315, 315, 363, 363, 426, 426, 426, 426, 430, 430, 439, 439, 464, 464, 485, 485, 498, 498]}, "dispersion_cm-1": {"(ζ, 0, 0)": {"ζ = 0": [0, 0, 0, 41, 41, 58, 58, 58, 73, 73, 73, 74, 80, 81, 81, 88, 91, 91, 93, 93, 101, 101, 105, "…", 466, 471, 471, 483, 498, 512], "ζ = 1/4*": [28, 30, 46, 52, 56, 62, 63, 66, 70, 72, 74, 77, 81, 85, 85, 86, "…", 468, 478, 485, 496, 507], "ζ = 1/2": [44, 47, 56, 57, 65, 65, 69, 70, 74, 74, 75, 76, 82, 83, 85, 88, "…", 464, 484, 488, 493, 503]}, "(ζ, ζ, 0)": {"ζ = 0": [0, 0, 0, 41, 41, 58, 58, 58, 73, 73, 73, 74, 80, 81, 81, 88, 91, 91, 93, 93, 101, 101, 105, "…", 466, 471, 471, 483, 498, 512], "ζ = 1/3*": [55, 55, 57, 61, 61, 65, 70, 73, 73, 74, 74, 77, 84, 84, 89, 89, 92, 97, 97, 98, 112, 113, 113, "…", 439, 439, 467, 467, 485, 485, 491, 500], "ζ = 1/2": [44, 47, 56, 57, 65, 65, 69, 70, 74, 74, 75, 76, 82, 83, 85, 88, "…", 464, 484, 488, 493, 503]}, "(0, 0, ζ)": {"ζ = 0": [0, 0, 0, 41, 41, 58, 58, 58, 73, 73, 73, 74, 80, 81, 81, 88, 91, 91, 93, 93, 101, 101, 105, 124, 124, "…", 441, 466, 466, 471, 471, 510, 512], "ζ = 1/4*": [16, 16, 34, 38, 38, 60, 60, 60, 70, 70, 70, 71, 82, 83, 83, 87, 89, 89, 95, 95, 101, 101, 106, 121, "…", 441, 467, 467, 470, 470, 510, 511], "ζ = 1/2": [29, 29, 29, 29, 59, 59, 65, 65, 65, 65, 65, 65, 85, 85, 86, 86, 86, 86, 98, 98, 98, 98, 110, 110, 127, 127, 127, 127, 128, 128, 128, 128, 131, 131, 159, 159, 159, 159, 162, 162, 167, 167, 191, 191, 191, 191, "…", 427, 427, 427, 427, 430, 430, 440, 440, 469, 469, 469, 469, 511, 511]}}, "density_of_states": {"bin_width_cm-1": 40, "percent_of_modes": [1, 12, 12, 16, 7, 2, 21, 13, 0, 2, 8, 3, 4]}, "mean_frequency_cm-1": 225, "mean_frequency_by_element_cm-1": {"Cu": 131, "W": 168, "Si": 371, "S": 285}, "debye_temperature_of_the_mean_frequency_K": 432, "widest_gap_cm-1": 51, "branch_groups": [{"branches": 42, "range_cm-1": [0, 170], "kinetic_energy_percent": {"Cu": 72, "S": 15, "W": 12}}, {"branches": 4, "range_cm-1": [186, 202], "kinetic_energy_percent": {"S": 46, "Cu": 31, "Si": 22}}, {"branches": 2, "range_cm-1": [213, 218], "kinetic_energy_percent": {"S": 45, "Cu": 31, "Si": 24}}, {"branches": 22, "range_cm-1": [242, 282], "kinetic_energy_percent": {"S": 85, "Cu": 14}}, {"branches": 10, "range_cm-1": [295, 321], "kinetic_energy_percent": {"S": 91}}, {"branches": 2, "range_cm-1": [361, 374], "kinetic_energy_percent": {"S": 98}}, {"branches": 6, "range_cm-1": [425, 431], "kinetic_energy_percent": {"S": 81, "W": 17}}, {"branches": 2, "range_cm-1": [438, 441], "kinetic_energy_percent": {"S": 99}}, {"branches": 6, "range_cm-1": [463, 512], "kinetic_energy_percent": {"Si": 62, "S": 38}}], "zero_point_energy_meV_per_atom": 41.9, "vibrational_free_energy_meV_per_atom": {"50 K": 41, "100 K": 38, "200 K": 22, "298 K": -3, "600 K": -122, "1000 K": -338}, "vibrational_entropy_J_per_K_mol_atoms": {"50 K": 3.1, "100 K": 9.3, "200 K": 20.6, "298 K": 29.0, "600 K": 45.3, "1000 K": 57.8}, "isochoric_heat_capacity_J_per_K_mol_atoms": {"50 K": 5.8, "100 K": 12.6, "200 K": 19.6, "298 K": 22.1, "600 K": 24.2, "1000 K": 24.7}, "isochoric_specific_heat_at_298_K_J_per_g_K": 0.417, "mean_on_site_force_constant_N_per_m": {"Cu": 80, "W": 481, "Si": 264, "S": 174}, "rms_displacement_along_one_axis_at_298_K_Å": {"Cu": 0.115, "W": 0.08, "Si": 0.083, "S": 0.094}, "rms_displacement_along_one_axis_at_0_K_Å": {"Cu": 0.05, "W": 0.03, "Si": 0.047, "S": 0.049}, "rms_displacement_by_axis_at_298_K_Å": {"Cu": {"c": 0.111, "perpendicular to c": 0.116}, "W": {"c": 0.077, "perpendicular to c": 0.082}, "Si": {"c": 0.079, "perpendicular to c": 0.084}, "S": {"c": 0.091, "perpendicular to c": 0.095}}}, "structure": {"cell": {"a": 7.459, "c": 12.28}, "sites": [["Cu", "6c", 0.1599, 0.8401, 0], ["Cu", "6c", 0.4962, 0.5038, 0.2494], ["W", "2b", "1/3", "2/3", 0.8773], ["Si", "2a", 0, 0, 0.246], ["S", "2a", 0, 0, 0.4205], ["S", "2b", "1/3", "2/3", 0.6939], ["S", "6c", 0.1581, 0.8419, 0.1864], ["S", "6c", 0.4982, 0.5018, 0.9377]], "relaxed_in": "r²SCAN", "starting_structure": "a guess, made by putting other elements into another crystal's structure, and relaxing or resizing it with learned potentials"}, "ground_state": {"method": "r²SCAN", "program": "dft", "energy_above_hull_meV_per_atom": 0, "magnetic_order": "none"}, "notes_on_the_results": {"notes": ["The optical frequencies at Γ are without the shift of the longitudinal modes, which takes none above the highest.", "The zone's boundary is listed only where a wave doubles the cell. The softest mode there has 46% of its kinetic energy on Cu, 28% on S and 23% on W, and moves the atoms mostly perpendicular to c."]}, "run_times": {"this_property": ["r²SCAN single point, 93 runs: from 40 s (32 atoms, 144 k-points) to 13 min (64 atoms, 72 k-points) on 16 vCPUs, summing to 5.2 h.", "r²SCAN DFPT permittivity and Born charges with their ground state (32 atoms, 75 k-points, further k-points of its own for the field's response): 2.9 min on 16 vCPUs (Intel Xeon).", "phonopy, phonon spectrum and thermal properties from given force constants (32 atoms): 6 s on 4 vCPUs (AMD EPYC).", "phonopy, phonon density of states from given force constants (32 atoms): 2 s on 4 vCPUs (AMD EPYC).", "phonopy, phonon dispersion from given force constants (32 atoms): 3 s on 4 vCPUs (AMD EPYC).", "Together these used 84 vCPU-hours."]}}